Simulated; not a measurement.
{"material": "Pnma SrCaGe(100) on F-43m HoAuSn(100)", "family": "junctions of semiconductors and insulators", "design": {"substrate": "HoAuSn", "film": "SrCaGe", "fit": 1}, "method": "One abrupt interface between two stoichiometric slabs in vacuum, at 0 K, with the film strained to the substrate. Indices are on the axes of each space group's standard setting. Each crystal was relaxed beforehand in r²SCAN+rVV10 in VASP. The learned potential PET-MAD ranked its faces and endings, and with D3 chose the arrangement, and but for magnetic metals and some other magnets set the film's thinning and inner displacements and each slab's far face, which DFT holds as they are. r²SCAN+rVV10 in our DFT code (PAW, 480 eV, dipole correction) relaxed up to 6 Å on each side of the interface, and the same atoms of each slab alone, for up to three pairs of endings. The values are those of the pair with the highest work of separation less the cost of its two cuts, which is the potential's less what the bare slabs gain in DFT. Band edges are those of the unstrained bulk crystals in HSE06, plus any spin–orbit shift from r²SCAN in VASP, lined up by the atoms' potentials in each slab's middle, and followed to the interface along any field there.", "check_against_measurements": {"summary": "The valence offsets were compared with published measurements on 103 pairs, whatever face was measured, and the conduction offsets on 40, many of them derived from measured gaps. They were 0.91 and 0.93 eV off (root mean square). Half of the valence offsets were within 0.38 eV, but 19 missed by over 1 eV, and the worst by 3.9 eV. Sorted afterwards, those with a face that is said to be made neutral by a partly filled plane, or with a warning of a field, did no better than predicting no change, and those with a gap of over 6 eV were about 1.2 eV off. The work and the dipole are unchecked. About a fifth of the library was added after this comparison: most of its magnets, ordered alloys and semimetals, every crystal of over 24 atoms, and those with Pr, Nd or a noble gas.", "properties": {"valence offset": {"bar": "missed, with a mean error in a change of 0.92 eV, against a bar of 0.35 and 1.76 for predicting no change", "least_change_taken_as_resolved": "0.95 eV"}, "conduction offset": {"bar": "missed, with a mean error in a change of 0.70 eV, against a bar of 0.35 and 1.42 for predicting no change", "least_change_taken_as_resolved": "0.95 eV"}}}, "known_limit": "Where our DFT code holds a lanthanide's 4f shell in the core, it uses pslibrary's PAW files with an added f projector. That projector was set by agreement with VASP, so a repeat in VASP isn't wholly independent.", "warnings": ["The 4f electrons of Ho are held in the core, as for a trivalent atom, by pslibrary's PAW files with an added f projector that was set by agreement with VASP.", "Nothing tests how far the two crystals would react in time, or whether this interface could be grown. Other faces, endings or oxygen contents can give very different values."], "caution": "Some of these results are doubtful; see the notes after them.", "substrate": {"formula": "HoAuSn", "space_group": "F-43m", "lattice_lengths_A": [6.638, 6.638, 6.638], "face": "(100)", "cells_in_the_ending": 2, "outer_planes_before_relaxing": "Au, Ho₂Sn₂ at 1.7 Å", "on_the_relaxed_bare_face": "each element's outermost atom lies at a depth of 0.0 Å for Au, 1.0 Å for Sn and 1.2 Å for Ho", "hse06_gap_eV": 0.04, "r2scan_rvv10_gap_without_spin_orbit_coupling_eV": 0.12, "spin_orbit_coupling_included": true, "bare_ionisation_energy_eV": 3.87, "bare_electron_affinity_eV": 3.83}, "film": {"formula": "SrCaGe", "space_group": "Pnma", "lattice_lengths_A": [8.089, 4.923, 9.116], "face": "(100)", "cells_in_the_ending": 1, "outer_planes_before_relaxing": "Sr, Ca at 1.0 Å, Ge₂ at 1.8 Å, Ca at 2.7 Å", "on_the_relaxed_bare_face": "each element's outermost atom lies at a depth of 0.0 Å for Sr, 0.6 Å for Ca and 1.3 Å for Ge", "note": "The lattice lengths are the unstrained crystal's, and the bare levels the strained film's.", "hse06_gap_eV": 0.86, "r2scan_rvv10_gap_without_spin_orbit_coupling_eV": 0.73, "spin_orbit_coupling_included": true, "bare_ionisation_energy_eV": 2.34, "bare_electron_affinity_eV": 1.49}, "fit": "2 cells of SrCaGe(100) on 4 of HoAuSn(100), with [010] along [01-1], in 88.1 Å² and 156 atoms; the film is strained by +3.0% and −4.7% in the plane and +0.8% along its normal", "values": {"valence_offset_eV": -0.31, "conduction_offset_eV": 0.51, "work_of_separation_J_per_m2": 1.29, "shortest_distance_across_A": 2.52, "interface_dipole_eV": -1.84, "alignment": "straddling (type I), with the lower conduction edge in HoAuSn and the higher valence edge in HoAuSn"}, "standard_errors": {}, "definitions": {"valence_offset_eV": "The film's valence edge less the substrate's.", "conduction_offset_eV": "The film's conduction edge less the substrate's.", "work_of_separation_J_per_m2": "The energy to part the interface into two relaxed slabs, with the film still strained.", "shortest_distance_across_A": "The shortest distance between an atom of the substrate and one of the film.", "interface_dipole_eV": "How far joining raises the film's levels against the substrate's, from where a common vacuum level puts them."}, "search": ["the learned potential PET-MAD, with D3's dispersion, relaxed 32 placings, and has a work of separation of 1.47 J/m² for this one", "HoAuSn(100) is made neutral by a partly filled outer plane, and ends, before relaxing and in 2 cells of its face, in Au, Ho₂Sn₂ at 1.7 Å", "SrCaGe ends, before relaxing and in one cell of its face, in Sr, Ca at 1.0 Å, Ge₂ at 1.8 Å, Ca at 2.7 Å", "the potential has no spin, and was given Y in place of Ho"], "other_endings": [], "bonding": "shortest distance across 2.52 Å (Ge–Au, the film's atom first); contacts within 1.17 times their covalent radii and 0.7 Å of both atoms' shortest: Ge–Au 3.4 per nm² at 2.52–2.98 Å, Ca–Au 3.4 per nm² at 3.32–3.60 Å, Sr–Sn 4.5 per nm² at 3.35–3.55 Å, Sr–Ho 4.5 per nm² at 3.40–3.67 Å, Ca–Sn 2.3 per nm² at 3.48–3.51 Å, Ca–Ho 4.5 per nm² at 3.56–3.83 Å, Sr–Au 2.3 per nm² at 3.61–3.62 Å", "structure": {"cell_A": [[0.0, 9.387, 0.0], [-9.387, 0.0, 0.0], [0.0, 0.0, 60.48]], "symbols": "Au Ho Sn Ho Sn Au Au Ho Sn Ho Sn Au Au Ho Sn Ho Sn Au Au Ho Sn Ho Sn Au Au Ho Sn Ho Sn Au Au Ho Sn Ho Sn Au Au Ho Sn Ho Sn Au Au Ho Sn Ho Sn Au Au Ho Sn Ho Sn Au Au Ho Sn Ho Sn Au Au Ho Sn Ho Sn Au Au Ho Sn Ho Sn Au Au Ho Sn Ho Sn Au Au Ho Sn Ho Sn Au Sr Ca Ge Ge Ca Sr Sr Ca Ge Ge Ca Sr Sr Ca Ge Ge Ca Sr Sr Ca Ge Ge Ca Sr Sr Ca Ge Ge Ca Sr Sr Ca Ge Ge Ca Sr Sr Ca Ge Ge Ca Sr Sr Ca Ge Ge Ca Sr Sr Ca Ge Ge Ca Sr Sr Ca Ge Ge Ca Sr Sr Ca Ge Ge Ca Sr Sr Ca Ge Ge Ca Sr", "substrate_atoms": 84, "positions_from_the_learned_potential_A": [[-2.35, 4.69, 6.67], [-4.91, 4.7, 7.95], [-2.35, 2.27, 7.86], [-9.18, 4.7, 7.95], [-2.35, 7.12, 7.85], [-0.0, 7.05, 9.6], [-0.0, 2.35, 9.6], [-2.35, 7.04, 11.28], [-9.38, 4.69, 11.29], [-2.35, 2.35, 11.28], [-4.71, 4.69, 11.29], [-2.35, 4.69, 12.96], [-7.04, 4.69, 12.96], [-4.69, 4.69, 14.62], [-2.35, 2.35, 14.62], [0.0, 4.69, 14.62], [-7.04, 2.35, 14.62], [0.0, 7.04, 16.28], [0.0, 2.35, 16.28], [-2.35, 7.04, 17.94], [0.0, 4.69, 17.94], [-2.35, 2.35, 17.94], [0.0, 0.0, 17.94], [-2.35, 4.69, 19.6], [-7.04, 4.69, 19.6], [-4.69, 4.69, 21.26], [-2.35, 2.35, 21.26], [0.0, 4.69, 21.26], [-7.04, 2.35, 21.26], [0.0, 7.04, 22.92], [0.0, 2.35, 22.92], [-2.36, 7.04, 24.63], [-0.0, 4.7, 24.57], [-2.35, 2.34, 24.62], [-0.01, 9.38, 24.57], [-2.46, 4.68, 26.32], [-6.93, 4.7, 26.26], [-9.34, 9.25, 27.7], [-2.37, 2.34, 28.03], [-9.34, 4.83, 27.7], [-7.01, 2.34, 27.99], [-9.32, 2.34, 29.48], [-7.04, 9.38, 6.67], [-0.22, 0.0, 7.95], [-7.05, 6.96, 7.86], [-4.49, 0.0, 7.95], [-7.04, 2.43, 7.85], [-4.69, 2.35, 9.6], [-4.7, 7.04, 9.6], [-7.04, 2.34, 11.28], [-4.68, 0.0, 11.29], [-7.04, 7.04, 11.28], [-0.01, 0.0, 11.29], [-7.04, 0.0, 12.96], [-2.35, 0.0, 12.96], [0.0, 0.0, 14.62], [-7.04, 7.04, 14.62], [-4.69, 0.0, 14.62], [-2.35, 7.04, 14.62], [-4.69, 2.35, 16.28], [-4.69, 7.04, 16.28], [-7.04, 2.35, 17.94], [-4.69, 0.0, 17.94], [-7.04, 7.04, 17.94], [-4.69, 4.69, 17.94], [-7.04, 0.0, 19.6], [-2.35, 0.0, 19.6], [0.0, 0.0, 21.26], [-7.04, 7.04, 21.26], [-4.69, 0.0, 21.26], [-2.35, 7.04, 21.26], [-4.69, 2.35, 22.92], [-4.69, 7.04, 22.92], [-7.04, 2.35, 24.6], [-4.68, 0.01, 24.58], [-7.03, 7.04, 24.61], [-4.68, 4.68, 24.58], [-6.93, 9.38, 26.26], [-2.47, 0.0, 26.32], [-4.75, 4.6, 28.18], [-7.02, 7.04, 28.14], [-4.76, 0.08, 28.19], [-2.44, 7.03, 28.03], [-4.81, 7.02, 30.15], [-5.41, 7.02, 53.81], [-9.21, 7.01, 53.2], [-7.24, 4.67, 52.54], [-2.57, 7.01, 51.99], [-4.19, 4.67, 51.37], [-0.64, 4.67, 50.42], [-6.68, 7.02, 50.02], [-3.02, 7.01, 48.96], [-4.75, 4.67, 48.3], [-0.06, 7.01, 48.05], [-7.73, 4.68, 47.34], [-2.02, 4.66, 46.32], [-5.37, 7.03, 45.96], [-9.05, 7.01, 44.94], [-7.33, 4.67, 44.23], [-2.64, 7.02, 43.98], [-4.36, 4.67, 43.26], [-0.68, 4.68, 42.24], [-6.71, 7.01, 41.88], [-3.04, 7.02, 40.86], [-4.75, 4.67, 40.15], [-0.06, 7.01, 39.9], [-7.73, 4.68, 39.19], [-2.02, 4.66, 38.17], [-5.37, 7.03, 37.8], [-9.05, 7.01, 36.79], [-7.33, 4.67, 36.08], [-2.64, 7.02, 35.83], [-4.37, 4.66, 35.11], [-0.66, 4.66, 34.16], [-6.75, 7.01, 33.71], [-3.11, 7.02, 32.84], [-4.79, 4.78, 31.97], [-0.08, 7.02, 32.02], [-7.53, 4.81, 30.82], [-1.93, 4.82, 30.51], [-5.41, 2.33, 53.81], [-9.21, 2.32, 53.2], [-7.24, 9.36, 52.54], [-2.57, 2.32, 51.99], [-4.19, 9.36, 51.37], [-0.64, 9.36, 50.42], [-6.68, 2.32, 50.02], [-3.02, 2.32, 48.96], [-4.75, 9.36, 48.3], [-0.06, 2.32, 48.05], [-7.73, 9.37, 47.34], [-2.02, 9.35, 46.32], [-5.37, 2.33, 45.96], [-9.05, 2.32, 44.94], [-7.33, 9.36, 44.23], [-2.64, 2.32, 43.98], [-4.36, 9.36, 43.26], [-0.68, 9.37, 42.24], [-6.71, 2.31, 41.88], [-3.04, 2.33, 40.86], [-4.75, 9.36, 40.15], [-0.06, 2.32, 39.9], [-7.73, 9.37, 39.19], [-2.02, 9.35, 38.17], [-5.37, 2.33, 37.8], [-9.05, 2.32, 36.79], [-7.33, 9.36, 36.08], [-2.64, 2.32, 35.83], [-4.37, 9.38, 35.11], [-0.66, 9.38, 34.16], [-6.79, 2.32, 33.65], [-3.25, 2.32, 32.55], [-4.79, 9.26, 31.96], [-0.16, 2.32, 31.99], [-7.54, 9.22, 30.83], [-1.92, 9.22, 30.52]], "relaxed_positions_A": [[-2.35, 4.69, 6.67], [-4.91, 4.7, 7.95], [-2.35, 2.27, 7.86], [-9.18, 4.7, 7.95], [-2.35, 7.12, 7.85], [-0.0, 7.05, 9.6], [-0.0, 2.35, 9.6], [-2.35, 7.04, 11.28], [-9.38, 4.69, 11.29], [-2.35, 2.35, 11.28], [-4.71, 4.69, 11.29], [-2.35, 4.69, 12.96], [-7.04, 4.69, 12.96], [-4.69, 4.69, 14.62], [-2.35, 2.35, 14.62], [0.0, 4.69, 14.62], [-7.04, 2.35, 14.62], [0.0, 7.04, 16.28], [0.0, 2.35, 16.28], [-2.35, 7.04, 17.94], [0.0, 4.69, 17.94], [-2.35, 2.35, 17.94], [0.0, 0.0, 17.94], [-2.35, 4.69, 19.6], [-7.04, 4.69, 19.6], [-4.69, 4.69, 21.26], [-2.35, 2.35, 21.26], [0.0, 4.69, 21.26], [-7.04, 2.35, 21.26], [0.0, 7.04, 22.92], [0.0, 2.35, 22.92], [-2.37, 7.04, 24.59], [-0.01, 4.7, 24.55], [-2.36, 2.34, 24.6], [-0.01, 9.38, 24.55], [-2.43, 4.69, 26.25], [-6.96, 4.69, 26.2], [-9.34, 9.3, 27.69], [-2.42, 2.34, 27.99], [-9.34, 4.78, 27.69], [-6.95, 2.35, 27.98], [-9.3, 2.34, 29.42], [-7.04, 9.38, 6.67], [-0.22, 0.0, 7.95], [-7.05, 6.96, 7.86], [-4.49, 0.0, 7.95], [-7.04, 2.43, 7.85], [-4.69, 2.35, 9.6], [-4.7, 7.04, 9.6], [-7.04, 2.34, 11.28], [-4.68, 0.0, 11.29], [-7.04, 7.04, 11.28], [-0.01, 0.0, 11.29], [-7.04, 0.0, 12.96], [-2.35, 0.0, 12.96], [0.0, 0.0, 14.62], [-7.04, 7.04, 14.62], [-4.69, 0.0, 14.62], [-2.35, 7.04, 14.62], [-4.69, 2.35, 16.28], [-4.69, 7.04, 16.28], [-7.04, 2.35, 17.94], [-4.69, 0.0, 17.94], [-7.04, 7.04, 17.94], [-4.69, 4.69, 17.94], [-7.04, 0.0, 19.6], [-2.35, 0.0, 19.6], [0.0, 0.0, 21.26], [-7.04, 7.04, 21.26], [-4.69, 0.0, 21.26], [-2.35, 7.04, 21.26], [-4.69, 2.35, 22.92], [-4.69, 7.04, 22.92], [-7.03, 2.35, 24.59], [-4.68, 0.0, 24.58], [-7.02, 7.04, 24.58], [-4.68, 4.69, 24.58], [-6.95, 9.39, 26.2], [-2.43, 0.0, 26.26], [-4.74, 4.61, 28.09], [-7.06, 7.04, 28.04], [-4.75, 0.08, 28.09], [-2.38, 7.04, 27.95], [-4.77, 7.03, 29.92], [-5.44, 7.02, 53.79], [-9.24, 7.02, 53.18], [-7.28, 4.67, 52.53], [-2.6, 7.02, 51.97], [-4.22, 4.67, 51.35], [-0.68, 4.67, 50.4], [-6.71, 7.02, 50.0], [-3.05, 7.02, 48.94], [-4.79, 4.67, 48.29], [-0.09, 7.02, 48.03], [-7.77, 4.68, 47.32], [-2.05, 4.66, 46.3], [-5.41, 7.03, 45.94], [-9.08, 7.01, 44.92], [-7.36, 4.67, 44.21], [-2.67, 7.02, 43.96], [-4.39, 4.67, 43.24], [-0.71, 4.68, 42.23], [-6.75, 7.01, 41.86], [-3.07, 7.02, 40.84], [-4.79, 4.67, 40.13], [-0.09, 7.02, 39.88], [-7.77, 4.68, 39.17], [-2.05, 4.66, 38.15], [-5.41, 7.03, 37.79], [-9.08, 7.01, 36.77], [-7.36, 4.67, 36.06], [-2.67, 7.02, 35.81], [-4.41, 4.67, 35.07], [-0.69, 4.65, 34.14], [-6.79, 7.02, 33.67], [-3.12, 7.02, 32.81], [-4.79, 4.79, 31.88], [-0.08, 7.02, 31.96], [-7.5, 4.84, 30.74], [-1.95, 4.83, 30.45], [-5.44, 2.33, 53.79], [-9.24, 2.32, 53.18], [-7.28, 9.36, 52.53], [-2.6, 2.32, 51.97], [-4.22, 9.36, 51.35], [-0.68, 9.36, 50.4], [-6.71, 2.32, 50.0], [-3.05, 2.32, 48.94], [-4.79, 9.36, 48.29], [-0.09, 2.32, 48.03], [-7.77, 9.37, 47.32], [-2.05, 9.35, 46.3], [-5.41, 2.34, 45.94], [-9.08, 2.32, 44.92], [-7.36, 9.37, 44.21], [-2.67, 2.33, 43.96], [-4.39, 9.36, 43.24], [-0.71, 9.37, 42.23], [-6.75, 2.32, 41.86], [-3.07, 2.33, 40.84], [-4.79, 9.36, 40.13], [-0.09, 2.32, 39.88], [-7.77, 9.37, 39.17], [-2.05, 9.35, 38.15], [-5.41, 2.34, 37.79], [-9.08, 2.32, 36.77], [-7.36, 9.37, 36.06], [-2.67, 2.33, 35.81], [-4.41, 9.38, 35.07], [-0.69, 9.39, 34.15], [-6.82, 2.32, 33.6], [-3.26, 2.33, 32.5], [-4.79, 9.26, 31.88], [-0.17, 2.32, 31.93], [-7.5, 9.2, 30.74], [-1.94, 9.21, 30.45]], "largest_force_eV_per_A": 0.026}, "notes_on_the_results": {"warnings": ["HoAuSn's bare levels, and so the dipole, are those of its partly filled plane, and may be far from a real surface's. So may the line-up, where the crystals hardly bond.", "r²SCAN all but closes HoAuSn's gap, so its edges are less sure."]}, "run_times": ["structure search with the learned potential PET-MAD and D3 (156 atoms): 217 s on 16 vCPUs (AMD EPYC).", "r²SCAN+rVV10 potentials and edges of a bulk crystal in our DFT code, 2 runs (3 to 12 atoms): 5 to 16 s each on 16 vCPUs (AMD EPYC).", "HSE06 band edges of a bulk crystal in our DFT code (3 atoms): 20 s on 16 vCPUs (AMD EPYC).", "HSE06 band edges of a bulk crystal in our DFT code (12 atoms): 9 s on 16 vCPUs (AMD EPYC).", "r²SCAN+rVV10 relaxation of a slab in our DFT code, 3 runs (72 to 156 atoms): 93 to 1,782 s each on 16 vCPUs (AMD EPYC, Intel Xeon).", "r²SCAN+rVV10 single point of a slab in our DFT code, 3 runs (72 to 156 atoms): 22 to 420 s each on 16 vCPUs (AMD EPYC, Intel Xeon)."]}